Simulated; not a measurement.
{"material": "P-6m2 WC(10-10) on Fm-3m SrS(100)", "family": "metals on semiconductors and insulators", "design": {"substrate": "SrS", "film": "WC", "fit": 1}, "method": "One abrupt interface between two stoichiometric slabs in vacuum, at 0 K, with the film strained to the substrate. Each crystal was relaxed beforehand in r²SCAN+rVV10 in VASP. The learned potential PET-MAD ranked its faces and endings, and with D3 chose the arrangement, and but for a ferromagnet set the film's thinning and inner displacements and each slab's far face, which DFT holds as they are. r²SCAN+rVV10 in our DFT code (PAW, 480 eV, dipole correction) relaxed up to 6 Å on each side of the interface, and the same atoms of each slab alone, for up to three pairs of endings. The values are those of the pair with the highest work of separation less what its two cuts cost in the potential. Band edges are those of the unstrained bulk crystals in HSE06, plus any spin–orbit shift from r²SCAN in VASP, lined up by the atoms' potentials in each slab's middle, and followed to the interface along any field there.", "check_against_measurements": {"summary": "The barriers were compared with published measurements on 249 pairs, whatever face was measured and with a pair's two barriers related by its measured gap, and were 0.45 eV off for electrons and 0.53 for holes (root mean square), with the largest misses on wide gaps. Their differences between two substrates under one metal beat predicting none, though for electrons only narrowly without the gaps of over 5 eV, but those between two metals on one substrate didn't: they were 0.44 eV off against 0.38, though 70% of those measured at 0.2 eV or more had the right sign. The works were compared with those of 62 pairs, mostly from liquid drops on ceramics or glass and then raised by 28% (the median by which the solid metals' calculated surface energies exceed their liquids' measured surface tensions), and were 0.76 J/m² too high on average, most of all on nitrides, SiC and diamond, and their differences were worse than predicting none (1.04 against 0.54 J/m²). The dipole is unchecked. Where two metals' barriers were calculated to differ by 0.65 eV or more, the measured difference was typically a third of that, so a ranking of metals is the calculation's, and may not hold in real contacts. The 25 electron barriers that were calculated at 0.6 eV or less, with 1.5 eV or more for holes, were 0.5 eV too low on average. About a fifth of the library was added after this comparison: most of its magnets, ordered alloys and semimetals, every crystal of over 24 atoms, and those with Pr, Nd or a noble gas. Eleven electron barriers with those metals, seven of them Cr's, were then 0.77 eV off, or 0.43 without Cr on BN, which was 2.2 eV too low. Three more were stopped unfinished.", "properties": {"electron barrier": {"bar": "missed, with an error in a change of substrate of 0.63 eV, against a bar of 0.40 and 1.31 for predicting no change", "least_change_taken_as_resolved": "0.65 eV"}, "hole barrier": {"bar": "missed, with an error in a change of substrate of 0.80 eV, against a bar of 0.40 and 1.71 for predicting no change", "least_change_taken_as_resolved": "0.8 eV"}}, "failed": {"a barrier's change between two metals on one substrate": "an error of 0.44 eV, against a bar of 0.40 and 0.38 for predicting no change", "work of separation": "an error in a change of 1.04 J/m², against a bar of 0.45 and 0.54 for predicting no change"}}, "known_limit": "Against measurements of liquid metals on crystals with a gap, this method's works of separation did worse than predicting no change. They are those of ideal, clean faces, and can be many times the measured ones, above all on diamond, SiC and nitrides. Our DFT code often warns that a k-mesh, which is shifted off Γ, lacks the crystal's symmetry. For 107 bulk crystals with that warning, the HSE06 gaps were within 0.1 eV of VASP's. Its effect on the slabs is untested.", "warnings": ["Nothing tests whether the two crystals would react, or whether this interface could be grown. Other faces, endings or oxygen contents can give very different values."], "substrate": {"formula": "SrS", "space_group": "Fm-3m", "lattice_lengths_A": [6.025, 6.025, 6.025], "face": "(100)", "cells_in_the_ending": 1, "outer_planes_before_relaxing": "SrS, SrS at 3.0 Å", "hse06_gap_eV": 3.42, "spin_orbit_coupling_included": true, "bare_ionisation_energy_eV": 5.1, "bare_electron_affinity_eV": 1.69}, "film": {"formula": "WC", "space_group": "P-6m2", "lattice_lengths_A": [2.905, 2.905, 2.833], "face": "(10-10)", "cells_in_the_ending": 1, "outer_planes_before_relaxing": "C, W at 0.8 Å, C at 2.5 Å", "bare_work_function_eV": 5.55}, "fit": "9 cells of WC(10-10) on 4 of SrS(100), with [1-210] along [011], in 72.6 Å² and 138 atoms; the film is strained by +0.3% and −2.2% in the plane and +0.6% along its normal", "values": {"electron_barrier_eV": 1.82, "hole_barrier_eV": 1.6, "work_of_separation_J_per_m2": 0.86, "shortest_distance_across_A": 1.84, "interface_dipole_eV": 2.04}, "standard_errors": {}, "definitions": {"electron_barrier_eV": "The substrate's conduction edge less the Fermi level.", "hole_barrier_eV": "The Fermi level less the substrate's valence edge.", "work_of_separation_J_per_m2": "The energy to part the interface into two relaxed slabs, with the film still strained.", "shortest_distance_across_A": "The shortest distance between an atom of the substrate and one of the film.", "interface_dipole_eV": "How far joining raises the film's levels against the substrate's, from where a common vacuum level puts them."}, "search": ["the learned potential PET-MAD, with D3's dispersion, relaxed 32 placings, and has a work of separation of 0.72 J/m² for this one", "SrS ends, before relaxing and in one cell of its face, in SrS, SrS at 3.0 Å", "WC ends, before relaxing and in one cell of its face, in C, W at 0.8 Å, C at 2.5 Å"], "other_endings": [], "bonding": "shortest distance across 1.84 Å (C–S, the film's atom first); contacts within 1.17 times their covalent radii and 0.7 Å of both atoms' shortest: C–S 1.4 per nm² at 1.84 Å, C–Sr 5.5 per nm² at 2.89 Å", "structure": {"cell_A": [[8.521, 0.0, 0.0], [0.0, 8.521, 0.0], [0.0, 0.0, 43.2]], "symbols": "Sr S Sr S Sr S Sr S Sr S Sr S Sr S Sr S Sr S Sr S Sr S Sr S Sr S Sr S Sr S Sr S Sr S Sr S Sr S Sr S Sr S Sr S Sr S Sr S W C W C W C W C W C W C W C W C W C W C W C W C W C W C W C W C W C W C W C W C W C W C W C W C W C W C W C W C W C W C W C W C W C W C W C W C W C W C W C W C W C W C W C W C W C", "substrate_atoms": 48, "positions_from_the_learned_potential_A": [[2.13, 2.13, 7.3], [0.0, 4.26, 7.25], [0.0, 0.0, 10.24], [2.13, 2.13, 10.26], [2.13, 2.13, 13.26], [0.0, 0.0, 13.26], [0.0, 0.0, 16.28], [2.13, 2.13, 16.28], [2.13, 2.13, 19.29], [0.03, 8.49, 19.3], [8.45, 0.07, 22.47], [2.13, 2.13, 22.1], [2.13, 6.39, 7.3], [0.0, 0.0, 7.25], [0.0, 4.26, 10.24], [2.13, 6.39, 10.26], [2.13, 6.39, 13.26], [-0.0, 4.26, 13.26], [-0.0, 4.26, 16.28], [2.13, 6.39, 16.28], [2.13, 6.39, 19.21], [0.03, 4.29, 19.3], [8.45, 4.19, 22.49], [2.14, 6.39, 23.11], [6.39, 2.13, 7.3], [4.26, 4.26, 7.25], [4.27, 0.0, 10.24], [6.39, 2.13, 10.26], [6.39, 2.13, 13.26], [4.26, -0.0, 13.26], [4.26, -0.0, 16.28], [6.39, 2.13, 16.28], [6.39, 2.13, 19.29], [4.23, 8.49, 19.3], [4.34, 0.07, 22.48], [6.39, 2.13, 22.13], [6.39, 6.39, 7.3], [4.26, 0.0, 7.25], [4.27, 4.26, 10.24], [6.39, 6.39, 10.26], [6.39, 6.39, 13.26], [4.26, 4.26, 13.26], [4.26, 4.26, 16.28], [6.39, 6.39, 16.28], [6.39, 6.39, 19.28], [4.23, 4.29, 19.3], [4.33, 4.18, 22.48], [6.39, 6.39, 22.1], [0.72, 2.14, 35.95], [2.14, 0.72, 35.2], [2.14, 2.14, 33.49], [0.72, 0.72, 32.63], [0.72, 2.14, 30.95], [2.15, 0.72, 30.1], [2.14, 2.14, 28.42], [0.73, 0.71, 27.58], [0.72, 2.14, 25.85], [2.15, 0.7, 25.22], [3.56, 2.14, 35.95], [4.98, 0.72, 35.2], [4.98, 2.14, 33.49], [3.56, 0.72, 32.63], [3.56, 2.14, 30.95], [4.99, 0.72, 30.1], [4.98, 2.14, 28.41], [3.56, 0.71, 27.58], [3.57, 2.14, 25.85], [4.98, 0.71, 25.18], [6.4, 2.14, 35.95], [7.82, 0.72, 35.2], [7.82, 2.14, 33.49], [6.4, 0.72, 32.63], [6.4, 2.14, 30.95], [7.83, 0.72, 30.1], [7.83, 2.14, 28.41], [6.41, 0.72, 27.57], [6.41, 2.14, 25.84], [7.83, 0.71, 25.18], [0.72, 7.82, 35.95], [2.14, 6.4, 35.2], [2.14, 7.82, 33.49], [0.72, 6.4, 32.63], [0.72, 7.82, 30.95], [2.15, 6.4, 30.1], [2.14, 7.81, 28.42], [0.73, 6.4, 27.57], [0.71, 7.84, 25.86], [2.15, 6.39, 24.97], [3.56, 7.82, 35.95], [4.98, 6.4, 35.2], [4.98, 7.82, 33.49], [3.56, 6.4, 32.63], [3.56, 7.82, 30.95], [4.99, 6.4, 30.1], [4.98, 7.82, 28.41], [3.56, 6.4, 27.57], [3.59, 7.84, 25.86], [4.98, 6.39, 25.21], [6.4, 7.82, 35.95], [7.82, 6.4, 35.2], [7.82, 7.82, 33.49], [6.4, 6.4, 32.63], [6.4, 7.82, 30.95], [7.83, 6.4, 30.1], [7.83, 7.82, 28.41], [6.4, 6.4, 27.57], [6.41, 7.82, 25.84], [7.83, 6.39, 25.2], [0.72, 4.98, 35.95], [2.14, 3.56, 35.2], [2.14, 4.98, 33.49], [0.72, 3.56, 32.63], [0.72, 4.98, 30.95], [2.15, 3.56, 30.1], [2.14, 4.98, 28.42], [0.73, 3.56, 27.58], [0.71, 4.95, 25.86], [2.15, 3.57, 25.21], [3.56, 4.98, 35.95], [4.98, 3.56, 35.2], [4.98, 4.98, 33.49], [3.56, 3.56, 32.63], [3.56, 4.98, 30.95], [4.99, 3.56, 30.1], [4.98, 4.98, 28.41], [3.56, 3.56, 27.58], [3.59, 4.95, 25.86], [4.98, 3.56, 25.18], [6.4, 4.98, 35.95], [7.82, 3.56, 35.2], [7.82, 4.98, 33.49], [6.4, 3.56, 32.63], [6.4, 4.98, 30.95], [7.83, 3.56, 30.1], [7.83, 4.98, 28.41], [6.41, 3.55, 27.57], [6.41, 4.97, 25.84], [7.83, 3.56, 25.18]], "relaxed_positions_A": [[2.13, 2.13, 7.3], [0.0, 4.26, 7.25], [0.0, 0.0, 10.24], [2.13, 2.13, 10.26], [2.13, 2.13, 13.26], [0.0, 0.0, 13.26], [0.0, 0.0, 16.28], [2.13, 2.13, 16.28], [2.13, 2.13, 19.3], [0.03, 8.49, 19.32], [8.45, 0.08, 22.4], [2.13, 2.13, 22.19], [2.13, 6.39, 7.3], [0.0, 0.0, 7.25], [0.0, 4.26, 10.24], [2.13, 6.39, 10.26], [2.13, 6.39, 13.26], [0.0, 4.26, 13.26], [0.0, 4.26, 16.28], [2.13, 6.39, 16.28], [2.13, 6.39, 19.19], [0.03, 4.29, 19.32], [8.45, 4.18, 22.4], [2.14, 6.39, 23.15], [6.39, 2.13, 7.3], [4.26, 4.26, 7.25], [4.27, 0.0, 10.24], [6.39, 2.13, 10.26], [6.39, 2.13, 13.26], [4.26, 0.0, 13.26], [4.26, 0.0, 16.28], [6.39, 2.13, 16.28], [6.39, 2.13, 19.26], [4.23, 8.49, 19.32], [4.34, 0.08, 22.4], [6.39, 2.13, 22.15], [6.39, 6.39, 7.3], [4.26, 0.0, 7.25], [4.27, 4.26, 10.24], [6.39, 6.39, 10.26], [6.39, 6.39, 13.26], [4.26, 4.26, 13.26], [4.26, 4.26, 16.28], [6.39, 6.39, 16.28], [6.39, 6.39, 19.3], [4.23, 4.29, 19.32], [4.34, 4.18, 22.4], [6.39, 6.39, 22.2], [0.72, 2.13, 35.91], [2.14, 0.71, 35.16], [2.14, 2.14, 33.46], [0.72, 0.71, 32.59], [0.72, 2.14, 30.91], [2.14, 0.71, 30.06], [2.14, 2.13, 28.39], [0.72, 0.72, 27.55], [0.72, 2.13, 25.85], [2.14, 0.7, 25.25], [3.56, 2.13, 35.91], [4.98, 0.71, 35.16], [4.98, 2.14, 33.46], [3.56, 0.71, 32.59], [3.56, 2.14, 30.91], [4.98, 0.71, 30.06], [4.99, 2.13, 28.38], [3.57, 0.72, 27.55], [3.57, 2.13, 25.85], [4.96, 0.69, 25.16], [6.4, 2.13, 35.91], [7.82, 0.71, 35.16], [7.82, 2.14, 33.46], [6.4, 0.71, 32.59], [6.4, 2.14, 30.91], [7.82, 0.71, 30.06], [7.82, 2.13, 28.38], [6.4, 0.72, 27.52], [6.4, 2.13, 25.79], [7.84, 0.69, 25.16], [0.72, 7.82, 35.91], [2.14, 6.39, 35.16], [2.14, 7.82, 33.46], [0.72, 6.39, 32.59], [0.72, 7.82, 30.91], [2.14, 6.39, 30.06], [2.14, 7.81, 28.39], [0.73, 6.39, 27.54], [0.71, 7.83, 25.85], [2.14, 6.39, 24.99], [3.56, 7.82, 35.91], [4.98, 6.39, 35.16], [4.98, 7.82, 33.46], [3.56, 6.39, 32.59], [3.56, 7.82, 30.91], [4.98, 6.39, 30.06], [4.98, 7.82, 28.38], [3.55, 6.39, 27.54], [3.57, 7.83, 25.85], [4.98, 6.4, 25.22], [6.4, 7.82, 35.91], [7.82, 6.39, 35.16], [7.82, 7.82, 33.46], [6.4, 6.39, 32.59], [6.4, 7.82, 30.91], [7.82, 6.39, 30.06], [7.82, 7.82, 28.38], [6.4, 6.39, 27.55], [6.4, 7.82, 25.84], [7.83, 6.4, 25.22], [0.72, 4.97, 35.91], [2.14, 3.55, 35.16], [2.14, 4.98, 33.46], [0.72, 3.55, 32.59], [0.72, 4.98, 30.91], [2.14, 3.55, 30.06], [2.14, 4.98, 28.39], [0.72, 3.55, 27.55], [0.71, 4.96, 25.85], [2.14, 3.57, 25.24], [3.56, 4.97, 35.91], [4.98, 3.55, 35.16], [4.98, 4.98, 33.46], [3.56, 3.55, 32.59], [3.56, 4.98, 30.91], [4.98, 3.55, 30.06], [4.98, 4.97, 28.38], [3.57, 3.55, 27.55], [3.57, 4.96, 25.85], [4.96, 3.58, 25.16], [6.4, 4.97, 35.91], [7.82, 3.55, 35.16], [7.82, 4.98, 33.46], [6.4, 3.55, 32.59], [6.4, 4.98, 30.91], [7.82, 3.55, 30.06], [7.82, 4.97, 28.38], [6.4, 3.55, 27.52], [6.4, 4.97, 25.84], [7.84, 3.58, 25.16]], "largest_force_eV_per_A": 0.04}, "run_times": ["structure search with the learned potential PET-MAD and D3 (138 atoms): 201 s on 16 vCPUs (AMD EPYC).", "r²SCAN+rVV10 potentials and edges of a bulk crystal in our DFT code (2 atoms): 4 s on 16 vCPUs (AMD EPYC).", "HSE06 band edges of a bulk crystal in our DFT code (2 atoms): 4 s on 16 vCPUs (AMD EPYC).", "r²SCAN+rVV10 relaxation of a slab in our DFT code, 3 runs (48 to 138 atoms): 49 to 215 s each on 16 vCPUs (AMD EPYC).", "r²SCAN+rVV10 single point of a slab in our DFT code, 3 runs (48 to 138 atoms): 32 to 227 s each on 16 vCPUs (AMD EPYC)."]}